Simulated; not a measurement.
{"series": "Adsorption of the hydrides of C, N, O and F on TiN(111), with a full layer of F in the places of the next N", "what_changes": "the element", "about": "These values are gathered from the members' own records, and the series may have further members that aren't given here. A pair of members is compared in the methods that have both. The methods disagree on it if two put it in opposite orders, each by more than any stated margin, and it's otherwise too close to tell if one is within that margin. Signs are counted likewise. A percentage is null where the mean size is within the margin. Agreement between methods doesn't show that they're right.", "quantities": [{"quantity": "adsorption energy, in eV", "methods_and_checks": ["Plane-wave PAW DFT, with one adsorbate in a periodic slab's cell. A learned potential proposed the poses, r²SCAN+rVV10 relaxed the best, and the other functionals took its lowest structure, which they relaxed again on metals and left as it was elsewhere, so another form may be lower in them. Each value is for the lowest structure found in which the adsorbate stays whole, counted from the clean slab and the free adsorbate, and is negative for binding. A member that reacted in every start, or in effect in its lowest structure, is missing. Reactions weren't searched for and no barrier was calculated, so a member with no remark on a lower product may be only metastable too. Members can also differ in their cell, as each one's coverage shows, and unlike surfaces in their slab's thickness and in how fully they're ended."], "members": [{"member": "NH3", "note": "1.1 per nm²; no bond to the surface; its class is unchecked against measurements", "r²SCAN+rVV10": -0.16, "rev-vdW-DF2": -0.12, "vdW-DF2": -0.15}, {"member": "H2O", "note": "1.1 per nm²; no bond to the surface; its class is unchecked against measurements", "r²SCAN+rVV10": -0.15, "rev-vdW-DF2": -0.11, "vdW-DF2": -0.14}, {"member": "HF", "note": "1.1 per nm²; hydrogen-bonded; its class is unchecked against measurements", "r²SCAN+rVV10": -0.16, "rev-vdW-DF2": -0.13, "vdW-DF2": -0.15}], "agreement": {"margin": 0.05, "all methods": {"on_each_member's_sign": {"agree": 3, "disagree": 0}, "on_each_pair's_order": {"agree": 0, "disagree": 0, "too_close_to_tell": 3}}, "rev-vdW-DF2 against r²SCAN+rVV10": {"on_each_member's_sign": {"agree": 3, "disagree": 0}, "on_each_pair's_order": {"agree": 0, "disagree": 0, "too_close_to_tell": 3}, "mean_difference": 0.0367, "mean_absolute_difference_as_percent_of_the_mean_size": 23.4, "mean_absolute_difference_in_changes_between_members_as_percent_of_their_mean_size": null}, "vdW-DF2 against r²SCAN+rVV10": {"on_each_member's_sign": {"agree": 3, "disagree": 0}, "on_each_pair's_order": {"agree": 0, "disagree": 0, "too_close_to_tell": 3}, "mean_difference": 0.01, "mean_absolute_difference_as_percent_of_the_mean_size": 6.4, "mean_absolute_difference_in_changes_between_members_as_percent_of_their_mean_size": null}}}]}